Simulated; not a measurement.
{"formula": "RbCr3Te5", "space_group": "C2/m", "property": "orbital make-up of the electronic states", "method": {"name": "r²SCAN+rVV10, with Löwdin's projections of the states", "program": "our DFT code", "known_error": "In our tests on 61 crystals, our DFT code and VASP agreed within 0.05 eV on a centre and 1 point on a share nine times in ten, but another choice of orbitals often changes a share by 10 to 60% of itself, and typically moves a centre by 0.1 eV, or by 0.3 for an early metal's d and 0.7 for a metal's p."}, "notes": ["Our DFT code projects the states on free atoms' orbitals, made orthogonal by Löwdin's method, and our own script averages over energy, so counts and shares are approximate.", "A shell's centre is the mean energy of the middle 80% of its filled states, over all its element's atoms, and its marks are the means around their 10% and 90% points. Its count includes its share of the bonds, so a formally empty shell has one too.", "Energies are from the valence-band top, and states are counted down to −17 eV. A shell may have gaps between its marks, so its centre is a mean and needn't be a level. Weight in a distant band can pull a mark far out, and the centre too.", "The shares of the highest filled and the lowest empty state are means over any states that are degenerate with them. Those within 0.3 eV can differ, since a flatter band nearby can outweigh that state.", "The rest of the states lies in shells that aren't named, such as most elements' outer s, or in no orbital, as between the atoms. Most metals' empty p shells aren't projected on, so their neighbours' counts and shares take in part of that weight.", "These states are calculated without spin–orbit coupling, which would split Rb 4p and Te 5p, and could mix or swap the make-up of the band edges.", "The remaining notes are on the crystal's structure and ground state.", "r²SCAN+rVV10 can choose the wrong magnetic order, or give one to a crystal that really has none."], "caution": "The crystal's structure or ground state is in some doubt; see the notes after the results.", "structure": {"cell": {"a": 21.558, "b": 4.03, "c": 13.945, "beta": 123.43}, "sites": [["Rb", "4i", 0.2473, 0, 0.3372], ["Cr", "2a", 0, 0, 0], ["Cr", "2c", 0, 0, 0.5], ["Cr", "4i", 0.3379, 0, 0.1139], ["Cr", "4i", 0.4896, 0, 0.7346], ["Te", "4i", 0.0762, 0, 0.8953], ["Te", "4i", 0.0929, 0, 0.4168], ["Te", "4i", 0.246, 0, 0.8837], ["Te", "4i", 0.418, 0, 0.8461], ["Te", "4i", 0.4218, 0, 0.3514]], "relaxed_in": "r²SCAN+rVV10", "starting_structure": "a guess, made by putting other elements into another crystal's structure, and relaxing or resizing it with learned potentials"}, "values": {"filled_shells": {"Rb 4p": {"electrons_per_atom": 6.0, "centre_eV": -12.31, "lower_mark_eV": -12.6, "upper_mark_eV": -11.9}, "Cr 3d": {"electrons_per_atom": 4.8, "centre_eV": -2.58, "lower_mark_eV": -4.5, "upper_mark_eV": -1.5}, "Te 5s": {"electrons_per_atom": 1.8, "centre_eV": -11.45, "lower_mark_eV": -12.5, "upper_mark_eV": -9.3}, "Te 5p": {"electrons_per_atom": 4.6, "centre_eV": -3.05, "lower_mark_eV": -5.0, "upper_mark_eV": -1.2}}, "shares_within_0.3_eV_of_the_valence_band_top_percent": {"Te 5p": 85, "Cr 3d": 10, "Te 5s": 1, "the rest": 4}, "shares_within_0.3_eV_of_the_conduction_band_bottom_percent": {"Cr 3d": 56, "Te 5p": 34, "Te 5s": 3, "the rest": 6}, "shares_of_the_highest_filled_state_percent": {"Te 5p": 91, "Cr 3d": 5, "the rest": 4}, "shares_of_the_lowest_empty_state_percent": {"Cr 3d": 55, "Te 5p": 36, "Te 5s": 2, "the rest": 6}, "other_spins_edge_below_the_valence_band_top_eV": 0.04, "other_spins_edge_above_the_conduction_band_bottom_eV": 0.07, "top_and_bottom_have_opposite_spins": true}, "ground_state": {"method": "r²SCAN+rVV10", "program": "our DFT code", "energy_above_hull_meV_per_atom": 0, "magnetic_order": "ferrimagnetic", "kind_of_order_is_decided_in_this_method": false}, "notes_on_the_results": {"notes": ["The highest energy at which Rb 4p holds most of the states is −12.14 eV, with no empty range between that and the next filled states.", "The remaining notes are on the crystal's structure and ground state.", "The magnetic order is undecided, since the lowest states are too close to rank with confidence.", "The gap depends on the order: in r²SCAN+rVV10 and on the same k-points, another state, with a net moment of 9.0 μB per formula unit, has no gap.", "Calculated moments can open a gap as narrow as this crystal's in one that is really a metal, as r²SCAN's do in TaSe₂, though a real gap may also be wider."]}, "run_times": {"this_property": ["Our DFT code, r²SCAN+rVV10 single point with density of states (18 atoms, 8×8×8 k-mesh, 14×14×14 k-mesh for the density of states, spin-polarised): 29 min on 16 vCPUs (Intel Xeon)."]}}